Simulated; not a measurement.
{"formula": "Fr4Pb3Cl10", "space_group": "I4/mmm", "property": "Bader charges", "method": {"name": "r²SCAN+rVV10, with Bader's analysis of the density", "program": "our DFT code", "known_error": "In our tests on over 100 crystals, our DFT code's and VASP's mean charges of an element differed by 0.01 e in the median, and by about 0.3 e at most, in perchlorates, where our DFT code's match a calculation with all the electrons."}, "notes": ["A Bader charge is not an oxidation state: in a salt it's usually smaller, and in an alloy it also counts how the atoms share the space.", "Our own script averages the atoms' charges, and gives any maximum of the density on a bond between two like atoms of a non-metal or metalloid to those atoms.", "The values leave out spin–orbit coupling.", "The remaining notes are on the crystal's structure and ground state.", "Nearly all the compounds of Fr from which the hull is built are copies of like elements' compounds, so a missing competing phase is likelier than usual.", "Without spin–orbit coupling, the gap in r²SCAN+rVV10 of a halide of Tl or Pb is typically about 10% too narrow.", "With spin–orbit coupling a gap in r²SCAN+rVV10 is usually too narrow, so it needn't be nearer the real one than the gap without."], "values": {"mean_charges_e": {"Fr": 0.9, "Pb": 1.31, "Cl": -0.75}, "mean_basin_volumes_Å3": {"Fr": 46.2, "Pb": 22.7, "Cl": 35.8}}, "structure": {"cell": {"a": 5.626, "c": 39.813}, "sites": [["Fr", "4e", 0, 0, 0.3002], ["Fr", "4e", 0, 0, 0.4314], ["Pb", "2a", 0, 0, 0], ["Pb", "4e", 0, 0, 0.1427], ["Cl", "4c", 0, 0.5, 0], ["Cl", "4e", 0, 0, 0.0709], ["Cl", "4e", 0, 0, 0.2134], ["Cl", "8g", 0, 0.5, 0.1383]], "relaxed_in": "r²SCAN+rVV10", "starting_structure": "a guess, made by putting other elements into another crystal's structure, with its cell estimated from like compounds, by learned potentials and a fit to DFT's volumes"}, "ground_state": {"method": "r²SCAN+rVV10", "program": "our DFT code", "energy_above_hull_meV_per_atom": 8, "magnetic_order": "none"}, "notes_on_the_results": {"notes": ["The basins leave out 3% of the cell, where the density is under 0.001 electrons per bohr³."]}, "run_times": {"this_property": ["Our DFT code, r²SCAN+rVV10 single point with Bader charges (17 atoms, 81 k-points): 71 s on 4 vCPUs (Intel Xeon)."]}}